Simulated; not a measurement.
{"series": "Sc in place of Nb at the dislocations of Nb", "what_changes": "the dislocation", "about": "These values are gathered from the members' own records, and the series may have further members that aren't given here. A pair of members is compared in the methods that have both. The methods disagree on it if two put it in opposite orders, each by more than any stated margin, and it's otherwise too close to tell if one is within that margin. Signs are counted likewise. A percentage is null where the mean size is within the margin. Agreement between methods doesn't show that they're right.", "quantities": [{"quantity": "the binding energy at the best place found, in eV (positive for attraction)", "methods_and_checks": ["Plane-wave PAW DFT, on periodic arrays of dislocations 1 to 4 nm apart. PBEsol relaxed the structures, or RPBE those of Fe, Co and Ni, and the other methods are single points. This kind of calculation narrowly missed its check against measurements. r²SCAN gave 9 of 13 bindings within a factor of 1.5 (median error 18%), while H in Al, N in Fe, O in Ta and Ag in Al were 36 to 70% too weak. Differences between like cases had 13 of 16 signs right, but a median error of 53%, where 50% was allowed. That covers only the hosts Al, Fe, Ni, Cu, Ag, Ta and W."], "members": [{"member": "1/2⟨111⟩ edge dislocation", "PBEsol": 0.63, "r²SCAN": 0.63, "RPBE": 0.62}, {"member": "1/2⟨111⟩ screw dislocation", "PBEsol": 0.26, "r²SCAN": 0.21, "RPBE": 0.22}, {"member": "1/2⟨111⟩ 71° mixed dislocation", "PBEsol": 0.51, "r²SCAN": 0.5, "RPBE": 0.51}], "agreement": {"margin": 0.03, "all methods": {"on_each_member's_sign": {"agree": 3, "disagree": 0}, "on_each_pair's_order": {"agree": 3, "disagree": 0}}, "r²SCAN against PBEsol": {"on_each_member's_sign": {"agree": 3, "disagree": 0}, "on_each_pair's_order": {"agree": 3, "disagree": 0}, "mean_difference": -0.02, "mean_absolute_difference_as_percent_of_the_mean_size": 4.3, "mean_absolute_difference_in_changes_between_members_as_percent_of_their_mean_size": 13.5}, "RPBE against PBEsol": {"on_each_member's_sign": {"agree": 3, "disagree": 0}, "on_each_pair's_order": {"agree": 3, "disagree": 0}, "mean_difference": -0.0167, "mean_absolute_difference_as_percent_of_the_mean_size": 3.6, "mean_absolute_difference_in_changes_between_members_as_percent_of_their_mean_size": 10.8}}}]}